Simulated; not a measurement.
{"formula": "Pb4AtBr7", "space_group": "P3m1", "property": "effective masses", "method": {"name": "r²SCAN+rVV10 without spin–orbit coupling or phonons, as the bare bands' conductivity masses, averaged over each edge's carriers at 300 K", "program": "The DFT code and BoltzTraP2 26.3.1"}, "notes": ["A carrier's mass is the harmonic mean over directions.", "The distance to the next band is the least at one k-point, among the states within 0.1 eV of the edge.", "Values are capped at 50 mₑ. A heavier mass is only rough, and the interpolation's noise can make it far too light.", "Coordinates of k are in the reciprocal axes of the conventional cell.", "The remaining notes are on the crystal's structure and ground state.", "Nearly all the compounds of At from which the hull is built are copies of like elements' compounds, so a missing competing phase is likelier than usual.", "Spin–orbit coupling, left out unless a result names it, is strong in At. In our r²SCAN tests it raised four astatides' formation energies by 0.2 eV per At atom, lowered KAtF₄'s by as much, and narrowed the astatides' gaps by up to 0.9 eV.", "Without spin–orbit coupling, the gap in r²SCAN+rVV10 of a halide of Tl or Pb is typically about 10% too narrow.", "With spin–orbit coupling a gap in r²SCAN+rVV10 is usually too narrow, so it needn't be nearer the real one than the gap without."], "caution": "Some of these results are doubtful; see the notes after them.", "values": {"electron_mass_mₑ": 0.53, "electron_masses_by_direction_mₑ": {"in the ab plane": 0.35, "along c": "over 50"}, "electron_density_of_states_mass_mₑ": 0.66, "effective_density_of_conduction_states_at_300_K_per_cm3": 1.4e+19, "conduction_bottom_at": "Γ", "distance_to_the_next_conduction_band_eV": 0.12, "hole_mass_mₑ": 4.4, "hole_masses_by_direction_mₑ": {"in the ab plane": 3.0, "along c": "over 50"}, "hole_density_of_states_mass_mₑ": 7.6, "effective_density_of_valence_states_at_300_K_per_cm3": 5.3e+20, "valence_top_at": "near k = (0.1, 0.1, 0.47)", "distance_to_the_next_valence_band_eV": 0.0}, "structure": {"cell": {"a": 4.443, "c": 25.43}, "sites": [["Pb", "1a", 0, 0, 0], ["Pb", "1a", 0, 0, 0.2441], ["Pb", "1b", "1/3", "2/3", 0.4864], ["Pb", "1b", "1/3", "2/3", 0.7569], ["At", "1c", "2/3", "1/3", 0.5674], ["Br", "1a", 0, 0, 0.4219], ["Br", "1a", 0, 0, 0.6917], ["Br", "1b", "1/3", "2/3", 0.179], ["Br", "1b", "1/3", "2/3", 0.935], ["Br", "1c", "2/3", "1/3", 0.0644], ["Br", "1c", "2/3", "1/3", 0.3082], ["Br", "1c", "2/3", "1/3", 0.821]], "relaxed_in": "r²SCAN+rVV10", "starting_structure": "a guess, made by putting other elements into another crystal's structure, with its cell estimated from like compounds, by learned potentials and a fit to DFT's volumes"}, "ground_state": {"method": "r²SCAN+rVV10", "program": "dft", "energy_above_hull_meV_per_atom": 38, "magnetic_order": "none"}, "notes_on_the_results": {"notes": ["Spin–orbit coupling, which is left out, takes much of HSE06's gap, so the real masses may be far from these, and even several times lighter.", "Electrons, whose edge lies at Γ: 0.35 mₑ in the ab plane and 200 along c, with a harmonic mean of 0.53. Their density-of-states mass, with all bands and valleys, is 0.66 mₑ. At the edge's own wavevector, the next band lies 0.14 eV higher. Among the states within 0.1 eV of the edge, that vertical distance falls to about 0.12 eV.", "Holes, whose edge lies at a point near k = (0.1, 0.1, 0.47): 2.95 mₑ in the ab plane and over 12000 along c, with a harmonic mean of 4.42. Their density-of-states mass, with all bands and valleys, is 7.61 mₑ. At the edge's own wavevector, the next band lies 0.30 eV lower. Among the states within 0.1 eV of the edge, that vertical distance falls to zero.", "With spin–orbit coupling the valence top is at Γ, so the holes' masses may differ from these.", "The remaining notes are on the crystal's structure and ground state.", "The crystal's relaxation moved far from the starting structure."], "on_the_method": {"known_error": "We have no test on bands as narrow as its holes', whose masses depend strongly on the functional, and whose real carriers often hop as small polarons."}}, "run_times": {"this_property": ["r²SCAN+rVV10 single point with band energies, 5 runs (12 atoms, 25 k-points): from 26 s (bands at 43 k-points) to 1.9 min (bands at 320 k-points) on 16 vCPUs (Intel Xeon), summing to 5.5 min.", "r²SCAN+rVV10 single point with band energies, 2 runs (12 atoms, 25 k-points): 39 s (bands at 1 k-point) and 46 s (bands at 11 k-points) on 4 vCPUs (Intel Xeon).", "BoltzTraP2, band interpolation and Boltzmann transport (12 atoms, 6 bands, 183 irreducible k-points): 8 s on 4 vCPUs (AMD EPYC).", "Together these used 93 vCPU-minutes."]}}